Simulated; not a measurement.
{"series": "Pairs of B on a site of Al with a defect between the sites in wurtzite AlN, at the charge -1", "what_changes": "the partner", "about": "These values are gathered from the members' own records, and the series may have further members that aren't given here. A pair of members is compared in the methods that have both. The methods disagree on it if two put it in opposite orders, each by more than any stated margin, and it's otherwise too close to tell if one is within that margin. Signs are counted likewise. A percentage is null where the mean size is within the margin. Agreement between methods doesn't show that they're right.", "quantities": [{"quantity": "the relaxation volume with the Fermi level tied to the valence band's edge, in Å³", "methods_and_checks": ["Plane-wave PAW DFT, from supercells' stresses, with each method on its own lattice. Against measurements, and as a share of their mean size, HSE06 missed the volumes of 12 dopants in Si, Ge, GaAs and diamond by 20% on average, the pressure shifts of 16 levels in Si, Ge, GaAs and InP by 19%, and the traceless dipoles of 6 defects in Si and diamond by 26%, with every clear sign right. Most of those levels' shifts are largely the band's own. No other host was checked, and so no oxide or nitride."], "members": [{"member": "an interstitial H", "HSE06": -1.8, "DD-r²SCAN": -1.7, "r²SCAN": -1.8}, {"member": "an interstitial N", "HSE06": 0.5, "DD-r²SCAN": 0.6, "r²SCAN": 0.7}], "agreement": {"margin": 0.7, "all methods": {"on_each_member's_sign": {"agree": 1, "disagree": 0, "too_close_to_tell": 1}, "on_each_pair's_order": {"agree": 1, "disagree": 0}}, "DD-r²SCAN against HSE06": {"on_each_member's_sign": {"agree": 1, "disagree": 0, "too_close_to_tell": 1}, "on_each_pair's_order": {"agree": 1, "disagree": 0}, "mean_difference": 0.1, "mean_absolute_difference_as_percent_of_the_mean_size": 8.7, "mean_absolute_difference_in_changes_between_members_as_percent_of_their_mean_size": 0.0}, "r²SCAN against HSE06": {"on_each_member's_sign": {"agree": 1, "disagree": 0, "too_close_to_tell": 1}, "on_each_pair's_order": {"agree": 1, "disagree": 0}, "mean_difference": 0.1, "mean_absolute_difference_as_percent_of_the_mean_size": 8.7, "mean_absolute_difference_in_changes_between_members_as_percent_of_their_mean_size": 8.7}}}]}